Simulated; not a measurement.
{"property": "the binding of an adsorbed atom to a step, and its effect on the step's energy", "crystal": "hcp Ru", "terrace": "(0001)", "step": "the B step (close-packed, with a triangular microfacet)", "guest": "N", "series": ["Adsorbed atoms at the B step (close-packed, with a triangular microfacet) on Ru(0001), by the guest", "N adsorbed at steps, by the surface and its step"], "method": "Plane-wave PAW DFT in VASP 6.6.1, in r²SCAN+rVV10, PBEsol and RPBE, with the datasets N and Ru (made for PBE), a cutoff of 400 eV and 0.3 eV of first-order Methfessel–Paxton smearing, from which the energies are extrapolated to none. In rVV10, b is 11.95. PBEsol relaxed the atoms, keeping their symmetry, until no force passed 0.020 eV/Å, with rough real-space projectors and 5 k-points in the whole zone. Each method's energy is a single point on that structure, stretched to the method's own bulk lattice, on 9 k-points in PBEsol and as dense a mesh in the others. The runs have no spin. There is no spin–orbit, zero-point or thermal term. No reconstruction was tried, though some real faces and edges have one. The slab is a (01-19) vicinal face of 138 atoms, about 5 layers thick with its lowest 69 atoms held, whose terraces are 10.5 Å wide on average, between A and B steps in turn. It has one guest in each 8.1 Å along the steps. All sites share that cell and k-mesh, and the single points have a dipole correction.", "definitions": "The guest was relaxed from 4 hollow, bridge and top sites in the terrace's middle, and from 7 at the step: the hollows beside its edge or its foot, which is the lower terrace's first bare row, and the edge's bridges and tops. Of those starts, 2 were stopped after at most 15 steps, while still moving and over 0.5 eV above the lowest at the same place. Starts that ended alike are listed once, and one that slid to a repeat of a terrace's site nearer to a step is left out, though it can lie lower. Up to three sites at each place, within 0.15 eV of its lowest, then had each method's single point. No vibrations were calculated, so some sites may be saddles. Sites under the surface, at kinks or in place of a host's atom weren't tried, and may lie lower. The binding is the lowest energy in the terrace's middle less the lowest at the step, so a positive one means that the guest gathers at steps. The ratio of occupancies is the Boltzmann factor of that alone, for dilute guests in equilibrium. The change in the step's energy is for moving one guest from the terraces to each 8.1 Å of step. Distances are PBEsol's, with the edge and the terrace's plane taken at the unrelaxed sites, and neighbours' coordinates are along the step, across it towards the lower terrace, and up from the terrace. A change in the work function is from the clean slab's, is converged only to about 0.04 eV, and is left out where a run's density hadn't settled enough for that.", "known_errors": "This method missed our check against 30 observations of whether a guest gathers at steps, which asked it to beat always guessing steps. The sign of r²SCAN+rVV10's binding was right in 27 of the 29 that it was run on, and PBEsol's and RPBE's in 28 of 30, exactly as many as by that guess. Every wrong sign was that of a binding within about 0.06 eV of zero, and r²SCAN+rVV10's for Fe in Pt compared unlike magnetic states. The test is weak: only two of the observed guests stay on terraces, several were seen as rows and not as single atoms, and it doesn't test the binding's size. Those counts are for our usual k-mesh. On a denser one, r²SCAN+rVV10's binding of S on Cu(100) goes from just under zero to 0.02 eV, which makes that sign wrong too. The cell's size is the largest numerical error that we found. In PBEsol tests of guests on Cu, Mo and Ru, terraces about 1.5 times as wide moved the binding by 0.01 to 0.12 eV, which is 5 to 40% of those over 0.1 eV. From five to seven layers, that of Cu in Mo ranged from 0.30 to 0.35 eV. From five to eight, that of In in Cu fell from 0.13 to 0.09 eV, though on a denser k-mesh only from 0.11 to 0.10. Denser meshes moved four guests' bindings by at most 0.02 eV (17%), but that of S on a thinner slab of Cu(100) from 0.03 to 0.06 eV. For 40 guests on Cu and Ag that we chose for their sensitivity to the mesh, one 1.4 times as dense each way as our usual one moved the bindings by a median of 0.03 eV and by at most 0.05 eV, and those over 0.1 eV by 4 to 30%. On Al, a mesh 1.7 times as dense each way as our usual one moved them by up to 0.05 eV, which took that of Ag from 0.25 to 0.20 eV (20%). Relaxing in each method moved those of In and O on Cu, which have no spin, by under 0.01 eV (5%). In r²SCAN+rVV10 it lowered that of Mo in Cu, whose moment differs between methods, by 0.03 eV (19%). Randomly moved starts found no lower site in four cases.", "binding_to_the_step_eV": {"r²SCAN+rVV10": -0.34, "PBEsol": -0.31, "RPBE": -0.3}, "agreement": "The methods agree on its sign, and their range is 10% of their mean.", "lowest_at_the_step": {"r²SCAN+rVV10": "site 2", "PBEsol": "site 2", "RPBE": "site 2, or site 3, within 0.05 eV"}, "check_of_the_k_mesh": "On the relaxations' mesh, which is about 1.5 times as coarse each way, PBEsol's binding changes by -38 meV (12%), and its energies relative to the terrace by up to 38 meV. The values' own mesh usually errs by much less.", "log10_of_the_ratio_of_the_best_step_site's_occupancy_to_the_best_terrace_site's": {"25 °C": {"r²SCAN+rVV10": -5.7, "PBEsol": -5.2, "RPBE": -5.1}, "200 °C": {"r²SCAN+rVV10": -3.6, "PBEsol": -3.3, "RPBE": -3.2}, "400 °C": {"r²SCAN+rVV10": -2.5, "PBEsol": -2.3, "RPBE": -2.3}}, "change_in_the_step's_energy_at_this_coverage_meV_per_ang": {"r²SCAN+rVV10": 41, "PBEsol": 38, "RPBE": 37}, "clean_A_and_B_steps_mean_energy_from_thicker_slabs_meV_per_ang": {"r²SCAN+rVV10": 229, "PBEsol": 230, "RPBE": 187}, "sites": [{"site": 1, "place": "on the terrace, in an hcp hollow", "nearest_atoms": "3 Ru of the terrace at 1.91 Å", "above_the_terrace's_plane_ang": 0.99, "energy_relative_to_the_lowest_on_the_terrace_eV": {"r²SCAN+rVV10": 0.0, "PBEsol": 0.0, "RPBE": 0.0}, "neighbours_from_the_guest_ang": ["Ru 1.41 0.82 -0.99", "Ru -1.41 0.82 -0.99", "Ru 0.00 -1.65 -0.97", "Ru 0.00 0.00 -3.13"]}, {"site": 2, "place": "at the step, in an hcp hollow", "nearest_atoms": "1 Ru of the edge at 1.89 Å and 2 Ru of the terrace at 1.92 Å", "beyond_the_edge_ang": -1.54, "above_the_edge_ang": 0.96, "energy_relative_to_the_lowest_on_the_terrace_eV": {"r²SCAN+rVV10": 0.34, "PBEsol": 0.31, "RPBE": 0.3}, "neighbours_from_the_guest_ang": ["Ru 0.00 1.56 -1.07", "Ru -1.42 -0.85 -0.98", "Ru 1.42 -0.85 -0.98", "Ru 0.00 -0.02 -3.10"]}, {"site": 3, "place": "at the step", "nearest_atoms": "2 Ru of the edge at 1.82 Å", "beyond_the_edge_ang": 0.48, "above_the_edge_ang": 0.96, "energy_relative_to_the_lowest_on_the_terrace_eV": {"r²SCAN+rVV10": 0.43, "PBEsol": 0.45, "RPBE": 0.32}}, {"site": 4, "place": "at the step, in an hcp hollow", "nearest_atoms": "2 Ru of the terrace at 1.91 Å and 1 Ru of the foot at 1.96 Å", "beyond_the_edge_ang": 2.42, "above_the_edge_ang": -1.06, "energy_relative_to_the_lowest_on_the_terrace_eV": {"r²SCAN+rVV10": 0.49, "PBEsol": 0.48, "RPBE": 0.5}}, {"site": 5, "place": "at the step, in an fcc hollow", "nearest_atoms": "2 Ru of the edge at 1.90 Å and 1 Ru of the terrace at 2.06 Å", "beyond_the_edge_ang": -0.6, "above_the_edge_ang": 1.17, "energy_above_this_place's_lowest_in_the_relaxations_eV": {"PBEsol": 0.31}}, {"site": 6, "place": "at the step", "nearest_atoms": "1 Ru of the terrace at 1.95 Å, 1 Ru of the edge at 1.96 Å and 2 Ru of the foot at 2.06 Å", "beyond_the_edge_ang": 1.68, "above_the_edge_ang": -0.79, "energy_above_this_place's_lowest_in_the_relaxations_eV": {"PBEsol": 0.39}}, {"site": 7, "place": "at the step", "nearest_atoms": "1 Ru of the edge at 1.64 Å", "beyond_the_edge_ang": 0.84, "above_the_edge_ang": 1.49, "energy_above_this_place's_lowest_in_the_relaxations_eV": {"PBEsol": 1.39}}], "clean_slab_in_PBEsol": {"work_function_eV": 4.86, "atom_of_the_terrace": {"neighbours_within_3.1_ang": 9, "filled_d_states'_centre_relative_to_the_Fermi_level_eV": -2.71}, "atom_of_the_foot": {"neighbours_within_3.1_ang": 11, "filled_d_states'_centre_relative_to_the_Fermi_level_eV": -3.09}, "atom_of_the_edge": {"neighbours_within_3.1_ang": 7, "filled_d_states'_centre_relative_to_the_Fermi_level_eV": -2.6}}, "bulk_lattices_ang": {"r²SCAN+rVV10": {"a": 2.701, "c": 4.253}, "PBEsol": {"a": 2.687, "c": 4.235}, "RPBE": {"a": 2.728, "c": 4.299}}, "run_times": ["r²SCAN+rVV10 fit of a bulk lattice, in VASP (2 atoms): 517 s on 16 vCPUs (AMD EPYC).", "PBEsol fit of a bulk lattice, in VASP (2 atoms): 189 s on 16 vCPUs (AMD EPYC).", "RPBE fit of a bulk lattice, in VASP (2 atoms): 158 s on 16 vCPUs (AMD EPYC).", "PBEsol relaxation of a slab, in VASP, 16 runs (46 to 139 atoms): 730 to 6,601 s each on 32 vCPUs (AMD EPYC, Intel Xeon).", "PBEsol relaxation of a slab, in VASP, which ended unfinished, 8 runs (139 atoms): 3,666 to 7,512 s each on 32 vCPUs (AMD EPYC, Intel Xeon).", "PBEsol single point of a slab, in VASP, 7 runs (138 to 139 atoms): 1,852 to 4,052 s each on 32 vCPUs (AMD EPYC, Intel Xeon).", "r²SCAN+rVV10 single point of a slab, in VASP, 5 runs (139 atoms): 3,875 to 4,588 s each on 32 vCPUs (AMD EPYC).", "RPBE single point of a slab, in VASP, 5 runs (139 atoms): 1,974 to 2,896 s each on 32 vCPUs (AMD EPYC)."]}